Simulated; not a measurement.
{"series": "Wet etching by H₂O₂ with NH₃, as an oxidant, with 3 further water molecules: Ge(SiH₃)–SiH₃, with H or OH on the centre", "what_changes": "the number of OH groups on the centre", "about": "These values are gathered from the members' own records, and the series may have further members that aren't given here. A pair of members is compared in the methods that have both. The methods disagree on it if two put it in opposite orders, each by more than any stated margin, and it's otherwise too close to tell if one is within that margin. Signs are counted likewise. A percentage is null where the mean size is within the margin. Agreement between methods doesn't show that they're right.", "quantities": [{"quantity": "the free-energy barrier at 25 °C, in kJ/mol, as the largest rise from the separate reactants, their complex or an intermediate", "methods_and_checks": ["Each cluster is a free molecule, whose name gives the bond that breaks after a dash, or as atoms 1 and 2 of its SMILES, and one step's rate isn't a film's etch rate. The functionals' values are def2-TZVPD single points by PySCF 2.15.1, in SMD water unless another continuum is named, on B3LYP-D4's structures, which a learned potential proposed, and with B3LYP-D4's vibrations. Any CCSD(T) is Psi4 1.11's DLPNO, with MP2's correction to the basis limit and ωB97M-V's solvation. The separate reactants are the cluster alone, and the etchant with its waters, each at 1 mol/L but for water, which is pure. Every method's barrier is along the path whose top is the lowest found by ωB97M-V, though it may start from a minimum beside that path, and every method's highest free energy is on that same path, which needn't be the lowest by the other methods. These calculations missed their check against measurements. ωB97M-V's barriers are 13 kJ/mol (17%) off on average for molecules in water, and order 49 of 53 clearly different pairs rightly, but its differences are about as far off as the measured ones are large. Against films' etch rates it's 27 kJ/mol (30%) off for Si, Ge and their compounds, and 44 (54%) too low for metals' oxides. It orders only 24 of 35 clear pairs of films rightly, and wrongly makes nitride faster than silica in dilute HF, and Ge slower than Si in H₂O₂.", "In our oxidations by peroxides, ωB97M-V is on average 14 kJ/mol (about 12% of the barrier) above CCSD(T) at 100 highest saddles whose O–O is over 1.7 Å, by up to 49, but on average level with it at 292 shorter ones. So a barrier with a long O–O is probably too high, and its choice between two mechanisms with unlike O–O lengths is unreliable.", "The products' complex is the lowest oxidised form that was found, which may lie further steps beyond the last saddle.", "The etchant's parts start together, and the cost of bringing them together from a dilute bath is left out."], "members": [{"member": "GeH₂(SiH₃)–SiH₃", "note": "Oxidation in several steps. Its zero leaves out the coming together of NH₃ and H₂O₂ from a dilute bath, whose free energy is +3 kJ/mol by ωB97M-V at 1 mol/L, from three waters round each. Its record lists a doubt.", "ωB97M-V": 78.0, "LC-ωPBE-D3(BJ)": 102.9, "ωB97M-V in C-PCM": 85.1}, {"member": "GeH(SiH₃)(OH)–SiH₃", "note": "Oxidation in several steps. Its zero leaves out the coming together of NH₃ and H₂O₂ from a dilute bath, whose free energy is +3 kJ/mol by ωB97M-V at 1 mol/L, from three waters round each.", "ωB97M-V": 65.8, "PBE0-D3(BJ)": 59.0, "r²SCAN-D4": 44.8, "LC-ωPBE-D3(BJ)": 97.6, "ωB97M-V in C-PCM": 62.7}, {"member": "Ge(SiH₃)(OH)₂–SiH₃", "note": "Oxidation in several steps. Its zero leaves out the coming together of NH₃ and H₂O₂ from a dilute bath, whose free energy is +3 kJ/mol by ωB97M-V at 1 mol/L, from three waters round each.", "ωB97M-V": 47.9, "PBE0-D3(BJ)": 52.5, "r²SCAN-D4": 35.3, "LC-ωPBE-D3(BJ)": 79.0, "ωB97M-V in C-PCM": 45.4}]}, {"quantity": "the path's highest free energy above the separate reactants at 25 °C, in kJ/mol", "methods_and_checks": ["Each cluster is a free molecule, whose name gives the bond that breaks after a dash, or as atoms 1 and 2 of its SMILES, and one step's rate isn't a film's etch rate. The functionals' values are def2-TZVPD single points by PySCF 2.15.1, in SMD water unless another continuum is named, on B3LYP-D4's structures, which a learned potential proposed, and with B3LYP-D4's vibrations. Any CCSD(T) is Psi4 1.11's DLPNO, with MP2's correction to the basis limit and ωB97M-V's solvation. The separate reactants are the cluster alone, and the etchant with its waters, each at 1 mol/L but for water, which is pure. Every method's barrier is along the path whose top is the lowest found by ωB97M-V, though it may start from a minimum beside that path, and every method's highest free energy is on that same path, which needn't be the lowest by the other methods. These calculations missed their check against measurements. ωB97M-V's barriers are 13 kJ/mol (17%) off on average for molecules in water, and order 49 of 53 clearly different pairs rightly, but its differences are about as far off as the measured ones are large. Against films' etch rates it's 27 kJ/mol (30%) off for Si, Ge and their compounds, and 44 (54%) too low for metals' oxides. It orders only 24 of 35 clear pairs of films rightly, and wrongly makes nitride faster than silica in dilute HF, and Ge slower than Si in H₂O₂.", "In our oxidations by peroxides, ωB97M-V is on average 14 kJ/mol (about 12% of the barrier) above CCSD(T) at 100 highest saddles whose O–O is over 1.7 Å, by up to 49, but on average level with it at 292 shorter ones. So a barrier with a long O–O is probably too high, and its choice between two mechanisms with unlike O–O lengths is unreliable.", "The products' complex is the lowest oxidised form that was found, which may lie further steps beyond the last saddle.", "The etchant's parts start together, and the cost of bringing them together from a dilute bath is left out."], "members": [{"member": "GeH₂(SiH₃)–SiH₃", "ωB97M-V": 78.0, "LC-ωPBE-D3(BJ)": 102.9, "ωB97M-V in C-PCM": 85.1}, {"member": "GeH(SiH₃)(OH)–SiH₃", "ωB97M-V": 65.8, "PBE0-D3(BJ)": 59.0, "r²SCAN-D4": 44.8, "LC-ωPBE-D3(BJ)": 97.6, "ωB97M-V in C-PCM": 62.7}, {"member": "Ge(SiH₃)(OH)₂–SiH₃", "ωB97M-V": 47.9, "PBE0-D3(BJ)": 52.5, "r²SCAN-D4": 35.3, "LC-ωPBE-D3(BJ)": 79.0, "ωB97M-V in C-PCM": 45.4}]}]}